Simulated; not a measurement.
{"material": "R-3m Bi₂Te₃(0001) on R-3c LaAlO₃(01-12)", "family": "junctions of semiconductors and insulators", "design": {"substrate": "LaAlO3", "film": "Bi2Te3", "fit": 1}, "method": "One abrupt interface between two stoichiometric slabs in vacuum, at 0 K, with the film strained to the substrate. Indices are on the axes of each space group's standard setting. Each crystal was relaxed beforehand in r²SCAN+rVV10 in VASP. The learned potential PET-MAD ranked its faces and endings, and with D3 chose the arrangement, and but for magnetic metals and some other magnets set the film's thinning and inner displacements and each slab's far face, which DFT holds as they are. r²SCAN+rVV10 in our DFT code (PAW, 480 eV, dipole correction) relaxed up to 6 Å on each side of the interface, and the same atoms of each slab alone, for up to three pairs of endings. The values are those of the pair with the highest work of separation less the cost of its two cuts, which is the potential's less what the bare slabs gain in DFT. Band edges are those of the unstrained bulk crystals in HSE06, plus any spin–orbit shift, lined up by the atoms' potentials in each slab's middle, and followed to the interface along any field there. The spin–orbit shifts of Bi₂Te₃ are HSE06's own, on that build. They're how far the whole zone's edges move, against the mean potential, when the coupling is turned on. The spin–orbit shifts of LaAlO₃ are from r²SCAN in VASP. For LaAlO₃, VASP's first run ended with a residual of over 0.02 in its density, so the shifts are a second's, which left the kinetic energy's density unmixed.", "check_against_measurements": {"summary": "The valence offsets were compared with published measurements on 103 pairs, whatever face was measured, and the conduction offsets on 40, many of them derived from measured gaps. They were 0.91 and 0.93 eV off (root mean square). Half of the valence offsets were within 0.38 eV, but 19 missed by over 1 eV, and the worst by 3.9 eV. Sorted afterwards, those with a face that is said to be made neutral by a partly filled plane, or with a warning of a field, did no better than predicting no change, and those with a gap of over 6 eV were about 1.2 eV off. The work and the dipole are unchecked. About a fifth of the library was added after this comparison: most of its magnets, ordered alloys and semimetals, every crystal of over 24 atoms, and those with Pr, Nd or a noble gas.", "properties": {"valence offset": {"bar": "missed, with a mean error in a change of 0.92 eV, against a bar of 0.35 and 1.76 for predicting no change", "least_change_taken_as_resolved": "0.95 eV"}, "conduction offset": {"bar": "missed, with a mean error in a change of 0.70 eV, against a bar of 0.35 and 1.42 for predicting no change", "least_change_taken_as_resolved": "0.95 eV"}}}, "known_limit": "Our DFT code often warns that a k-mesh, which is shifted off Γ, lacks the crystal's symmetry. For 107 bulk crystals with that warning, the HSE06 gaps were within 0.1 eV of VASP's. Its effect on the slabs is untested.", "warnings": ["Nothing tests how far the two crystals would react in time, or whether this interface could be grown. Other faces, endings or oxygen contents can give very different values."], "caution": "Some of these results are doubtful; see the notes after them.", "substrate": {"formula": "LaAlO3", "space_group": "R-3c", "lattice_lengths_A": [5.35, 5.35, 13.066], "face": "(01-12)", "cells_in_the_ending": 1, "outer_planes_before_relaxing": "LaO, Al₂O₄ at 1.9 Å (the cut goes through a plane of La₂O₂, and leaves it partly filled, with LaO)", "on_the_relaxed_bare_face": "each element's outermost atom lies at a depth of 0.0 Å for O, 0.3 Å for La and 1.8 Å for Al", "hse06_gap_eV": 5.29, "r2scan_rvv10_gap_without_spin_orbit_coupling_eV": 4.34, "spin_orbit_coupling_included": true, "bare_ionisation_energy_eV": 5.29, "bare_electron_affinity_eV": 0.0}, "film": {"formula": "Bi2Te3", "space_group": "R-3m", "lattice_lengths_A": [4.393, 4.393, 31.582], "face": "(0001)", "cells_in_the_ending": 1, "outer_planes_before_relaxing": "Te, Bi at 1.7 Å", "on_the_relaxed_bare_face": "each element's outermost atom lies at a depth of 0.0 Å for Te and 1.7 Å for Bi", "note": "The lattice lengths are the unstrained crystal's, and the bare levels the strained film's.", "hse06_gap_eV": 0.08, "r2scan_rvv10_gap_without_spin_orbit_coupling_eV": 0.72, "spin_orbit_coupling_included": true, "bare_ionisation_energy_eV": 5.36, "bare_electron_affinity_eV": 5.28}, "fit": "5 cells of Bi₂Te₃(0001) on 3 of LaAlO₃(01-12), with [10-10] along [2-201], in 85.7 Å² and 225 atoms; the film is strained by +3.2% and −0.7% in the plane and −1.5% along its normal", "values": {"valence_offset_eV": null, "conduction_offset_eV": null, "work_of_separation_J_per_m2": null, "shortest_distance_across_A": 2.05, "interface_dipole_eV": null, "alignment": null}, "standard_errors": {}, "definitions": {"valence_offset_eV": "The film's valence edge less the substrate's.", "conduction_offset_eV": "The film's conduction edge less the substrate's.", "work_of_separation_J_per_m2": "The energy to part the interface into two relaxed slabs, with the film still strained.", "shortest_distance_across_A": "The shortest distance between an atom of the substrate and one of the film.", "interface_dipole_eV": "How far joining raises the film's levels against the substrate's, from where a common vacuum level puts them."}, "search": ["LaAlO₃ ends, before relaxing and in one cell of its face, in LaO, Al₂O₄ at 1.9 Å (the cut goes through a plane of La₂O₂, and leaves it partly filled, with LaO)", "Bi₂Te₃ ends, before relaxing and in one cell of its face, in Te, Bi at 1.7 Å"], "other_endings": [], "bonding": "shortest distance across 2.05 Å (Te–O, the film's atom first); contacts within 1.17 times their covalent radii and 0.7 Å of both atoms' shortest: Te–O 1.2 per nm² at 2.05 Å, Te–La 5.8 per nm² at 3.37–3.91 Å", "structure": {"cell_A": [[5.339, 5.35, 0.0], [-10.679, 5.35, 0.0], [0.0, 0.0, 64.0]], "symbols": "La O O O Al Al O O La La O O O O Al Al O O La La O O O O Al Al O O La La O O O O Al Al O O La La O O O O Al Al O O La O La O O O Al Al O O La La O O O O Al Al O O La La O O O O Al Al O O La La O O O O Al Al O O La La O O O O Al Al O O La O La O O O Al Al O O La La O O O O Al Al O O La La O O O O Al Al O O La La O O O O Al Al O O La La O O O O Al Al O O La O Te Bi Te Bi Te Te Bi Te Bi Te Te Bi Te Bi Te Te Bi Te Bi Te Te Bi Te Bi Te Te Bi Te Bi Te Te Bi Te Bi Te Te Bi Te Bi Te Te Bi Te Bi Te Te Bi Te Bi Te Te Bi Te Bi Te Te Bi Te Bi Te Te Bi Te Bi Te Te Bi Te Bi Te Te Bi Te Bi Te", "substrate_atoms": 150, "positions_from_the_learned_potential_A": [[-0.03, 7.78, 7.49], [-0.03, 5.67, 7.22], [-4.07, 9.25, 9.02], [-6.71, 3.92, 9.01], [-0.04, 5.27, 9.01], [-2.71, 8.06, 9.34], [-1.36, 6.76, 9.26], [-4.02, 6.74, 9.26], [-2.72, 5.38, 10.95], [-0.04, 8.03, 11.08], [-2.7, 8.2, 11.11], [-5.37, 5.19, 10.99], [-1.44, 6.61, 12.83], [-4.11, 6.76, 12.83], [-2.7, 8.02, 12.93], [-0.03, 5.35, 12.93], [-3.96, 9.44, 13.04], [-6.63, 3.94, 13.04], [-0.03, 8.02, 14.82], [-2.7, 5.35, 14.82], [-0.03, 5.5, 14.82], [-2.7, 7.87, 14.82], [-4.1, 9.29, 16.61], [-6.77, 4.09, 16.61], [-0.02, 5.35, 16.71], [-2.69, 8.02, 16.71], [-1.28, 6.76, 16.82], [-3.95, 6.61, 16.82], [-2.68, 5.35, 18.6], [-0.02, 8.02, 18.6], [-2.68, 8.17, 18.6], [-5.35, 5.2, 18.6], [-1.42, 6.61, 20.39], [-4.09, 6.76, 20.39], [-2.68, 8.03, 20.46], [-0.01, 5.35, 20.51], [-3.95, 9.45, 20.58], [-6.62, 3.95, 20.56], [-5.33, 2.68, 22.34], [-2.67, 5.35, 22.46], [-0.01, 5.5, 22.42], [-2.7, 7.9, 22.29], [-4.02, 9.29, 24.21], [-6.69, 3.98, 24.13], [-5.34, 5.35, 24.32], [-2.66, 8.02, 24.07], [-1.32, 6.83, 24.33], [-3.99, 6.75, 24.32], [-5.3, 7.92, 25.91], [-5.39, 10.27, 26.27], [-5.37, 7.78, 7.49], [-5.37, 5.67, 7.22], [1.27, 3.9, 9.02], [-6.71, 9.27, 9.01], [-5.38, 5.27, 9.01], [2.63, 2.71, 9.34], [-6.7, 6.76, 9.26], [1.32, 1.39, 9.26], [-8.06, 5.38, 10.95], [-5.38, 8.03, 11.08], [2.64, 2.85, 11.11], [-5.37, 10.54, 10.99], [-6.78, 6.61, 12.83], [1.23, 1.41, 12.83], [2.64, 2.67, 12.93], [-5.37, 5.35, 12.93], [1.38, 4.09, 13.04], [-6.63, 9.29, 13.04], [-5.36, 8.02, 14.82], [-8.03, 5.35, 14.82], [-5.36, 5.5, 14.82], [-8.03, 7.87, 14.82], [1.24, 3.94, 16.61], [3.91, 4.09, 16.61], [-5.36, 5.35, 16.71], [2.65, 2.67, 16.71], [-6.62, 6.76, 16.82], [-9.29, 6.61, 16.82], [-8.02, 5.35, 18.6], [-5.35, 8.02, 18.6], [2.65, 2.83, 18.6], [-5.35, 10.55, 18.6], [-6.76, 6.61, 20.39], [1.25, 1.41, 20.39], [2.65, 2.68, 20.48], [-5.35, 5.35, 20.5], [1.4, 4.09, 20.59], [-6.62, 9.29, 20.59], [-5.35, 8.04, 22.36], [-8.03, 5.34, 22.47], [-5.36, 5.49, 22.4], [-8.03, 7.86, 22.33], [1.32, 3.96, 24.16], [-6.69, 9.29, 24.2], [-0.01, 0.04, 24.45], [-8.03, 8.0, 24.11], [-6.65, 6.78, 24.35], [1.32, 1.43, 24.47], [-0.06, 3.03, 25.99], [-0.06, 5.19, 26.14], [-0.03, 2.43, 7.49], [-0.03, 0.32, 7.22], [-4.07, 3.9, 9.02], [-1.37, 3.92, 9.01], [-5.38, 10.62, 9.01], [-2.71, 2.71, 9.34], [-1.36, 1.41, 9.26], [1.32, 6.74, 9.26], [2.62, 5.38, 10.95], [-0.04, 2.68, 11.08], [-2.7, 2.85, 11.11], [-0.03, 5.19, 10.99], [-1.44, 1.26, 12.83], [1.23, 6.76, 12.83], [-2.7, 2.67, 12.93], [5.31, 5.35, 12.93], [-3.96, 4.09, 13.04], [-1.29, 3.94, 13.04], [-0.03, 2.67, 14.82], [2.64, 5.35, 14.82], [-0.03, 0.15, 14.82], [-2.7, 2.52, 14.82], [-4.1, 3.94, 16.61], [-1.43, 4.09, 16.61], [5.32, 5.35, 16.71], [-2.69, 2.67, 16.71], [-1.28, 1.41, 16.82], [1.39, 6.61, 16.82], [2.65, 5.35, 18.6], [-0.02, 2.67, 18.6], [-2.68, 2.83, 18.6], [-0.02, 5.2, 18.6], [-1.42, 1.26, 20.39], [1.25, 6.76, 20.39], [-2.67, 2.67, 20.47], [5.32, 5.36, 20.51], [-3.94, 4.09, 20.59], [-1.27, 3.94, 20.58], [-0.0, 2.68, 22.38], [2.68, 5.33, 22.5], [-0.01, 0.14, 22.45], [-2.65, 2.5, 22.31], [-4.01, 3.95, 24.1], [-1.37, 3.98, 24.14], [-0.01, 5.46, 24.35], [-2.67, 2.65, 24.08], [-1.31, 1.45, 24.44], [1.33, 6.79, 24.35], [-5.32, 2.88, 25.96], [-5.31, 5.11, 26.12], [3.92, 4.02, 56.78], [-2.16, 1.14, 55.1], [0.31, 0.4, 53.06], [3.83, 3.93, 51.05], [3.1, 6.4, 49.36], [0.31, 0.4, 46.39], [-0.42, 2.88, 44.7], [3.13, 6.43, 42.68], [0.27, 0.36, 40.67], [-0.46, 2.84, 38.98], [-2.18, 1.11, 36.01], [0.29, 0.38, 34.32], [3.85, 3.94, 32.36], [3.29, 6.36, 30.22], [0.25, 0.29, 28.25], [0.72, 7.23, 56.78], [-5.36, 4.35, 55.1], [-2.9, 3.61, 53.06], [0.63, 7.14, 51.05], [-5.44, 4.26, 49.36], [-2.9, 3.61, 46.39], [-3.62, 6.09, 44.7], [-5.41, 4.29, 42.68], [-2.93, 3.57, 40.67], [-3.66, 6.05, 38.98], [-5.39, 4.32, 36.01], [-2.91, 3.59, 34.32], [0.6, 7.08, 32.2], [-5.46, 4.19, 30.27], [-2.88, 3.36, 28.47], [-0.35, 2.95, 56.78], [-1.09, 5.42, 55.1], [1.38, 4.68, 53.06], [-0.44, 2.86, 51.05], [-1.17, 5.33, 49.36], [1.38, 4.68, 46.39], [0.65, 7.16, 44.7], [-1.14, 5.36, 42.68], [1.34, 4.64, 40.67], [0.61, 7.12, 38.98], [-1.12, 5.39, 36.01], [1.36, 4.66, 34.32], [-0.55, 2.93, 32.34], [-1.15, 5.32, 30.23], [1.4, 4.47, 28.73], [-7.83, 5.09, 56.78], [2.12, 2.21, 55.1], [-6.1, 6.82, 53.06], [-7.91, 5.0, 51.05], [2.03, 2.12, 49.36], [-6.1, 6.82, 46.39], [3.85, 3.95, 44.7], [2.06, 2.15, 42.68], [-6.13, 6.78, 40.67], [3.81, 3.91, 38.98], [2.09, 2.18, 36.01], [-6.11, 6.8, 34.32], [-7.81, 4.89, 32.3], [1.82, 2.01, 30.4], [-6.38, 6.74, 28.82], [-3.56, 6.16, 56.78], [-4.29, 8.63, 55.1], [-1.83, 7.89, 53.06], [-3.64, 6.07, 51.05], [-4.37, 8.54, 49.36], [-1.83, 7.89, 46.39], [-7.89, 5.02, 44.7], [-4.35, 8.57, 42.68], [-1.86, 7.85, 40.67], [-7.93, 4.98, 38.98], [-4.32, 8.6, 36.01], [-1.84, 7.87, 34.32], [-3.7, 6.07, 32.19], [-4.5, 8.58, 30.38], [-2.08, 7.77, 28.57]], "relaxed_positions_A": [[-0.03, 7.78, 7.49], [-0.03, 5.67, 7.22], [-4.07, 9.25, 9.02], [-6.71, 3.92, 9.01], [-0.04, 5.27, 9.01], [-2.71, 8.06, 9.34], [-1.36, 6.76, 9.26], [-4.02, 6.74, 9.26], [-2.72, 5.38, 10.95], [-0.04, 8.03, 11.08], [-2.7, 8.2, 11.11], [-5.37, 5.19, 10.99], [-1.44, 6.61, 12.83], [-4.11, 6.76, 12.83], [-2.7, 8.02, 12.93], [-0.03, 5.35, 12.93], [-3.96, 9.44, 13.04], [-6.63, 3.94, 13.04], [-0.03, 8.02, 14.82], [-2.7, 5.35, 14.82], [-0.03, 5.5, 14.82], [-2.7, 7.87, 14.82], [-4.1, 9.29, 16.61], [-6.77, 4.09, 16.61], [-0.02, 5.35, 16.71], [-2.69, 8.02, 16.71], [-1.28, 6.76, 16.82], [-3.95, 6.61, 16.82], [-2.68, 5.35, 18.6], [-0.02, 8.02, 18.6], [-2.68, 8.17, 18.6], [-5.35, 5.2, 18.6], [-1.42, 6.61, 20.39], [-4.09, 6.76, 20.39], [-2.68, 8.03, 20.46], [-0.01, 5.35, 20.51], [-3.95, 9.45, 20.61], [-6.62, 3.95, 20.59], [-5.33, 2.67, 22.33], [-2.66, 5.34, 22.46], [-0.01, 5.51, 22.43], [-2.69, 7.89, 22.3], [-4.02, 9.28, 24.24], [-6.69, 3.98, 24.14], [-5.34, 5.33, 24.31], [-2.66, 8.02, 24.07], [-1.31, 6.84, 24.37], [-3.99, 6.75, 24.33], [-5.31, 7.85, 25.91], [-5.36, 10.25, 26.3], [-5.37, 7.78, 7.49], [-5.37, 5.67, 7.22], [1.27, 3.9, 9.02], [-6.71, 9.27, 9.01], [-5.38, 5.27, 9.01], [2.63, 2.71, 9.34], [-6.7, 6.76, 9.26], [1.32, 1.39, 9.26], [-8.06, 5.38, 10.95], [-5.38, 8.03, 11.08], [2.64, 2.85, 11.11], [-5.37, 10.54, 10.99], [-6.78, 6.61, 12.83], [1.23, 1.41, 12.83], [2.64, 2.67, 12.93], [-5.37, 5.35, 12.93], [1.38, 4.09, 13.04], [-6.63, 9.29, 13.04], [-5.36, 8.02, 14.82], [-8.03, 5.35, 14.82], [-5.36, 5.5, 14.82], [-8.03, 7.87, 14.82], [1.24, 3.94, 16.61], [3.91, 4.09, 16.61], [-5.36, 5.35, 16.71], [2.65, 2.67, 16.71], [-6.62, 6.76, 16.82], [-9.29, 6.61, 16.82], [-8.02, 5.35, 18.6], [-5.35, 8.02, 18.6], [2.65, 2.83, 18.6], [-5.35, 10.55, 18.6], [-6.76, 6.61, 20.39], [1.25, 1.41, 20.39], [2.65, 2.68, 20.48], [-5.35, 5.35, 20.5], [1.4, 4.09, 20.62], [-6.62, 9.3, 20.62], [-5.34, 8.03, 22.35], [-8.02, 5.33, 22.46], [-5.36, 5.5, 22.41], [-8.04, 7.85, 22.34], [1.32, 3.97, 24.18], [-6.68, 9.29, 24.24], [-0.0, 0.03, 24.45], [-8.03, 8.0, 24.12], [-6.66, 6.77, 24.35], [1.32, 1.43, 24.53], [-0.05, 3.02, 25.99], [-0.06, 5.17, 26.16], [-0.03, 2.43, 7.49], [-0.03, 0.32, 7.22], [-4.07, 3.9, 9.02], [-1.37, 3.92, 9.01], [-5.38, 10.62, 9.01], [-2.71, 2.71, 9.34], [-1.36, 1.41, 9.26], [1.32, 6.74, 9.26], [2.62, 5.38, 10.95], [-0.04, 2.68, 11.08], [-2.7, 2.85, 11.11], [-0.03, 5.19, 10.99], [-1.44, 1.26, 12.83], [1.23, 6.76, 12.83], [-2.7, 2.67, 12.93], [5.31, 5.35, 12.93], [-3.96, 4.09, 13.04], [-1.29, 3.94, 13.04], [-0.03, 2.67, 14.82], [2.64, 5.35, 14.82], [-0.03, 0.15, 14.82], [-2.7, 2.52, 14.82], [-4.1, 3.94, 16.61], [-1.43, 4.09, 16.61], [5.32, 5.35, 16.71], [-2.69, 2.67, 16.71], [-1.28, 1.41, 16.82], [1.39, 6.61, 16.82], [2.65, 5.35, 18.6], [-0.02, 2.67, 18.6], [-2.68, 2.83, 18.6], [-0.02, 5.2, 18.6], [-1.42, 1.26, 20.39], [1.25, 6.76, 20.39], [-2.67, 2.67, 20.47], [5.32, 5.36, 20.51], [-3.94, 4.09, 20.61], [-1.27, 3.94, 20.61], [-0.0, 2.68, 22.38], [2.67, 5.33, 22.5], [-0.0, 0.15, 22.47], [-2.65, 2.48, 22.32], [-4.01, 3.94, 24.12], [-1.37, 3.98, 24.15], [-0.01, 5.47, 24.38], [-2.66, 2.65, 24.09], [-1.31, 1.45, 24.48], [1.33, 6.8, 24.4], [-5.32, 2.88, 25.96], [-5.31, 5.13, 26.13], [3.92, 4.06, 56.87], [-2.15, 1.18, 55.19], [0.31, 0.44, 53.15], [3.84, 3.97, 51.14], [3.11, 6.44, 49.45], [0.31, 0.44, 46.48], [-0.42, 2.92, 44.79], [3.13, 6.47, 42.78], [0.28, 0.4, 40.76], [-0.45, 2.88, 39.08], [-2.18, 1.15, 36.11], [0.3, 0.42, 34.41], [3.84, 3.95, 32.45], [3.34, 6.37, 30.32], [0.19, 0.23, 28.21], [0.72, 7.27, 56.87], [-5.35, 4.39, 55.19], [-2.89, 3.65, 53.15], [0.63, 7.18, 51.14], [-5.44, 4.3, 49.45], [-2.89, 3.65, 46.48], [-3.62, 6.13, 44.79], [-5.41, 4.33, 42.78], [-2.93, 3.61, 40.76], [-3.66, 6.09, 39.08], [-5.38, 4.36, 36.11], [-2.91, 3.63, 34.41], [0.58, 7.14, 32.35], [-5.48, 4.22, 30.43], [-2.9, 3.4, 28.63], [-0.35, 2.99, 56.87], [-1.08, 5.46, 55.19], [1.38, 4.72, 53.15], [-0.43, 2.9, 51.14], [-1.16, 5.37, 49.45], [1.38, 4.72, 46.48], [0.65, 7.2, 44.79], [-1.14, 5.4, 42.78], [1.35, 4.68, 40.76], [0.62, 7.16, 39.08], [-1.11, 5.43, 36.11], [1.36, 4.7, 34.41], [-0.51, 2.94, 32.45], [-1.14, 5.33, 30.33], [1.4, 4.52, 28.79], [-7.82, 5.13, 56.87], [2.12, 2.25, 55.19], [-6.1, 6.86, 53.15], [-7.91, 5.04, 51.14], [2.04, 2.16, 49.45], [-6.1, 6.86, 46.48], [3.86, 3.99, 44.79], [2.07, 2.19, 42.78], [-6.13, 6.82, 40.76], [3.82, 3.95, 39.08], [2.09, 2.22, 36.11], [-6.11, 6.84, 34.41], [-7.86, 4.95, 32.41], [1.78, 2.05, 30.45], [-6.37, 6.74, 28.9], [-3.55, 6.2, 56.87], [-4.29, 8.67, 55.19], [-1.82, 7.93, 53.15], [-3.64, 6.11, 51.14], [-4.37, 8.58, 49.45], [-1.82, 7.93, 46.48], [-7.89, 5.06, 44.79], [-4.34, 8.61, 42.78], [-1.86, 7.89, 40.76], [-7.93, 5.02, 39.08], [-4.32, 8.64, 36.11], [-1.84, 7.91, 34.41], [-3.68, 6.08, 32.31], [-4.55, 8.65, 30.44], [-2.07, 7.78, 28.7]], "largest_force_eV_per_A": 0.072}, "notes_on_the_results": {"warnings": ["LaAlO₃'s bare levels, and so the dipole, are those of its partly filled plane, and may be far from a real surface's. So may the line-up, where the crystals hardly bond.", "Spin–orbit coupling may close or invert Bi₂Te₃'s gap, so its edges may be out by a few tenths of an eV.", "The comparison with measurements had no search of the whole zone, and took every spin–orbit shift from r²SCAN, so it doesn't test how the edges of LaAlO₃ and Bi₂Te₃ are found here."], "why_null": "Values of valence_offset_eV, conduction_offset_eV, work_of_separation_J_per_m2, interface_dipole_eV and alignment that aren't known to be sound are left out."}, "run_times": ["structure search with the learned potential PET-MAD and D3 (225 atoms): 525 s on 16 vCPUs (Intel Xeon).", "r²SCAN+rVV10 potentials and edges of a bulk crystal in our DFT code, 2 runs (5 to 10 atoms): 7 to 9 s each on 16 vCPUs (AMD EPYC, Intel Xeon).", "HSE06 band edges of a bulk crystal in our DFT code, 2 runs (5 to 10 atoms): 6 to 10 s each on 16 vCPUs (AMD EPYC).", "r²SCAN+rVV10 relaxation of a slab in our DFT code, 3 runs (75 to 225 atoms): 75 to 1,641 s each on 16 vCPUs (AMD EPYC, Intel Xeon).", "r²SCAN+rVV10 single point of a slab in our DFT code, 3 runs (75 to 225 atoms): 35 to 853 s each on 16 vCPUs (AMD EPYC, Intel Xeon).", "HSE06 band edges of LaAlO₃, at listed points and over the zone, in our DFT code (10 atoms): 15 s on 16 vCPUs (AMD EPYC).", "HSE06 band edges of Bi₂Te₃, at listed points and over the zone, in our DFT code (5 atoms): 14 s on 16 vCPUs (AMD EPYC).", "HSE06 band edges of Bi₂Te₃ over the zone, without and with spin–orbit coupling, each started from r²SCAN, in our DFT code (5 atoms): 174 s on 16 vCPUs (Intel Xeon)."]}